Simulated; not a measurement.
{"formula": "Cu3TaTe3Se", "space_group": "R3m", "property": "lattice thermal conductivity", "of": {"temperature_K": 600}, "method": {"name": "the phonons' Boltzmann equation with three-phonon, four-phonon and isotope scattering, and wave-like tunnelling between branches, on forces from r²SCAN+rVV10", "program": "The DFT code, phono3py 4.13 and FourPhonon 1.3, with our own scripts for the force constants", "known_error": "In our test of r²SCAN near 300 K on 44 crystals that are bonded in three dimensions, it lay typically 13% above single crystals' measured values and 50% above polycrystals', and one in ten was off by a factor of 2."}, "notes": ["Te and Se are ordered here on sites with like surroundings, over which a real sample may mix them at random. The conductivity is the ordered model's. Scattering by disorder is left out, so the disordered alloy's may be several times lower, above all where it mixes unlike masses.", "The conductivity is a mean over directions, for the perfect lattice as it is at 0 K, whether or not that survives to this temperature.", "The force constants were fitted to the forces in 170 randomly displaced supercells, with Born charges found by perturbation theory with r²SCAN.", "The strongest bonds set the cubic forces' share, which says little of a loosely held atom.", "The carriers' medians are weighted by the heat that each mode carries, and that of the free path needn't be the product of the other two. These medians follow whichever modes still carry the heat, so more scattering can raise them.", "Branches are counted from the lowest at each wavevector.", "The phonons' mesh has 1,701 wavevectors, and a listed mode's share of the heat is that of all its equivalent wavevectors together. The modes nearest Γ also stand for the longer waves that the mesh misses, so their shares, and those of the lowest frequencies, depend on the mesh.", "Tunnelling between branches is in the conductivity, and is left out of the shares of the heat and of the medians.", "Wavevectors q are in the reciprocal axes of the conventional cell.", "The values leave out spin–orbit coupling.", "The remaining notes are on the crystal's structure and ground state.", "r²SCAN+rVV10 puts Cu's and Ag's filled d levels too high, so such a compound's gap is typically 0.6 to 1.1 eV too narrow, and can close."], "caution": "Some of these results are doubtful; see the notes after them.", "values": {"conductivity_W_per_m_K": 2.3, "conductivity_by_axis_W_per_m_K": {"a": 2.3, "b": 2.3, "c": 2.3}, "isotopically_pure_conductivity_W_per_m_K": 2.3, "conductivity_in_100_nm_grains_W_per_m_K": 1.5, "conductivity_by_axis_within_one_100_nm_grain_W_per_m_K": {"a": 1.5, "b": 1.5, "c": 1.4}, "frequency_below_which_heat_is_carried_in_100_nm_grains_cm-1": {"50%": 38, "90%": 67}, "percent_of_heat_by_the_lowest_three_branches_in_100_nm_grains": 86, "lattice_thermal_diffusivity_mm2_per_s": 1.4, "isochoric_heat_capacity_MJ_per_m3_K": 1.65, "heat_carriers": {"median_free_path_nm": 42, "median_speed_km_per_s": 1.7, "median_lifetime_ps": 21, "percent_of_heat_capacity_that_carries_half_the_heat": 0.85}, "frequency_below_which_heat_is_carried_cm-1": {"50%": 32, "90%": 57}, "percent_of_heat_by_frequency_cm-1": {"0 to 10": 7, "10 to 20": 22, "20 to 30": 19, "30 to 40": 20, "40 to 50": 16, "50 to 60": 8, "60 to 70": 3, "70 to 80": 1, "80 to 90": 1, "over 90": 5}, "percent_of_heat_by_branch": {"1": 28, "2": 31, "3": 32, "4": 2, "5": 1, "6": 1, "7 to 24": 5}, "modes_that_carry_the_most_heat": [{"branch": 1, "at": "q = (1/9, 0, 0)", "equivalent_wavevectors": 6, "frequency_cm-1": 10, "speed_km_per_s": 1.8, "lifetime_ps": 190, "percent_of_heat": 3.9}, {"branch": 3, "at": "q = (1/9, 0, 0)", "equivalent_wavevectors": 6, "frequency_cm-1": 17, "speed_km_per_s": 3.3, "lifetime_ps": 58, "percent_of_heat": 3.8}, {"branch": 2, "at": "q = (1/9, 0, 0)", "equivalent_wavevectors": 6, "frequency_cm-1": 10, "speed_km_per_s": 1.9, "lifetime_ps": 150, "percent_of_heat": 3.4}, {"branch": 3, "at": "q = (0, 1/9, 1/7)", "equivalent_wavevectors": 6, "frequency_cm-1": 22, "speed_km_per_s": 3.0, "lifetime_ps": 56, "percent_of_heat": 2.6}, {"branch": 3, "at": "q = (1/9, 0, 1/7)", "equivalent_wavevectors": 6, "frequency_cm-1": 22, "speed_km_per_s": 3.1, "lifetime_ps": 53, "percent_of_heat": 2.6}, {"branch": 3, "at": "q = (0, 0, 1/7)", "equivalent_wavevectors": 2, "frequency_cm-1": 14, "speed_km_per_s": 3.0, "lifetime_ps": 140, "percent_of_heat": 2.5}, {"branch": 1, "at": "q = (0, 1/9, 1/7)", "equivalent_wavevectors": 6, "frequency_cm-1": 13, "speed_km_per_s": 1.9, "lifetime_ps": 90, "percent_of_heat": 1.6}, {"branch": 3, "at": "q = (1/9, 1/9, 1/7)", "equivalent_wavevectors": 12, "frequency_cm-1": 32, "speed_km_per_s": 2.9, "lifetime_ps": 22, "percent_of_heat": 1.6}], "heat_capacity_weighted_anharmonic_linewidth_percent_of_frequency": 3.6, "that_linewidth_without_four_phonon_scattering_percent": 1.5, "cubic_forces_at_classical_thermal_displacements_percent_of_harmonic": 26, "four_phonon_percent_of_heat_carrying_phonons_scattering": 13, "tunnelling_percent_of_conductivity": 3}, "structure": {"cell": {"a": 8.21, "c": 10.213}, "sites": [["Cu", "9b", 0.1645, 0.8355, 0], ["Ta", "3a", 0, 0, 0.1674], ["Te", "9b", 0.1757, 0.8243, 0.2537], ["Se", "3a", 0, 0, 0.9283]], "relaxed_in": "r²SCAN+rVV10", "starting_structure": "a guess, made by putting other elements into another crystal's structure, and relaxing or resizing it with learned potentials"}, "ground_state": {"method": "r²SCAN+rVV10", "program": "dft", "energy_above_hull_meV_per_atom": 2, "magnetic_order": "none"}, "notes_on_the_results": {"notes": ["The conductivity would be 16% higher without four-phonon scattering, and 1% lower in the relaxation-time approximation.", "Our own correction for the longest sound waves, which phono3py's mesh samples poorly, gives 11% of the conductivity.", "The grains' walls are taken to scatter every phonon. The conductivity in grains includes 0.08 W/(m K) of tunnelling, which was calculated again with the walls' scattering added to the modes' widths. The values by axis within one grain include tunnelling.", "Tunnelling isn't calculated again for the mean values without four-phonon scattering and with one isotope of each element, but is held at 0.08 W/(m K).", "By the fitted force constants, the lowest optical mode at Γ is 63 cm⁻¹, moving the atoms mostly perpendicular to c, with 64% of its kinetic energy on Te and 36% on Cu; and the lowest mode of the waves that double the cell, at q = (0, 0, 3/2), is 35 cm⁻¹, moving the atoms mostly perpendicular to c, with 68% of its kinetic energy on Te and 32% on Cu. Under 40 cm⁻¹ the fit can be off by tens of cm⁻¹, and can hide a weak instability. A mode can be low because its atoms are heavy, so these shares needn't show which atom is held most loosely.", "A separate calculation of its harmonic spectrum, by frozen waves, found no imaginary mode at its own wavevectors."]}, "run_times": {"this_property": ["Drawing of randomly displaced supercells: 1 s on 4 vCPUs (AMD EPYC).", "r²SCAN+rVV10 single point, 114 runs: from 6 s (32 atoms, 2×2×2 k-mesh) to 26 s (40 atoms, 12 k-points) on 16 vCPUs (AMD EPYC), summing to 26 min.", "r²SCAN+rVV10 single point, 60 runs: from 16 s (24 atoms, 2×2×2 k-mesh) to 32 s (24 atoms, 12 k-points) on 4 vCPUs (AMD EPYC), summing to 25 min.", "r²SCAN DFPT permittivity and Born charges with their ground state (8 atoms, 108 k-points, further k-points of its own for the field's response): 21 s on 16 vCPUs (AMD EPYC).", "phono3py and FourPhonon, phonon Boltzmann transport with three-phonon scattering and randomly sampled four-phonon processes, after a fit of force constants to given forces (8 atoms, 1,701 three-phonon q-points): 2.8 min on 16 vCPUs (AMD EPYC).", "Together these used 9.5 vCPU-hours."]}}